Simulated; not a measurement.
{"material": "Pna2₁ LiB₃O₅(100) on Fd-3m La₂Hf₂O₇(110)", "family": "junctions of semiconductors and insulators", "design": {"substrate": "La2Hf2O7", "film": "LiB3O5", "fit": 1}, "method": "One abrupt interface between two stoichiometric slabs in vacuum, at 0 K, with the film strained to the substrate. Indices are on the axes of each space group's standard setting. Each crystal was relaxed beforehand in r²SCAN+rVV10 in VASP. The learned potential PET-MAD ranked its faces and endings, and with D3 chose the arrangement, and but for magnetic metals and some other magnets set the film's thinning and inner displacements and each slab's far face, which DFT holds as they are. r²SCAN+rVV10 in our DFT code (PAW, 480 eV, dipole correction) relaxed up to 6 Å on each side of the interface, and the same atoms of each slab alone, for up to three pairs of endings. The values are those of the pair with the highest work of separation less the cost of its two cuts, which is the potential's less what the bare slabs gain in DFT. Band edges are those of the unstrained bulk crystals in HSE06, plus any spin–orbit shift from r²SCAN in VASP, lined up by the atoms' potentials in each slab's middle, and followed to the interface along any field there.", "check_against_measurements": {"summary": "The valence offsets were compared with published measurements on 103 pairs, whatever face was measured, and the conduction offsets on 40, many of them derived from measured gaps. They were 0.91 and 0.93 eV off (root mean square). Half of the valence offsets were within 0.38 eV, but 19 missed by over 1 eV, and the worst by 3.9 eV. Sorted afterwards, those with a face that is said to be made neutral by a partly filled plane, or with a warning of a field, did no better than predicting no change, and those with a gap of over 6 eV were about 1.2 eV off. The work and the dipole are unchecked. About a fifth of the library was added after this comparison: most of its magnets, ordered alloys and semimetals, every crystal of over 24 atoms, and those with Pr, Nd or a noble gas.", "properties": {"valence offset": {"bar": "missed, with a mean error in a change of 0.92 eV, against a bar of 0.35 and 1.76 for predicting no change", "least_change_taken_as_resolved": "0.95 eV"}, "conduction offset": {"bar": "missed, with a mean error in a change of 0.70 eV, against a bar of 0.35 and 1.42 for predicting no change", "least_change_taken_as_resolved": "0.95 eV"}}}, "known_limit": "Our DFT code often warns that a k-mesh, which is shifted off Γ, lacks the crystal's symmetry. For 107 bulk crystals with that warning, the HSE06 gaps were within 0.1 eV of VASP's. Its effect on the slabs is untested.", "warnings": ["Only those faces of LiB₃O₅ that have small cells were tried, so it may have one of lower energy.", "Nothing tests how far the two crystals would react in time, or whether this interface could be grown. Other faces, endings or oxygen contents can give very different values."], "caution": "Some of these results are doubtful; see the notes after them.", "substrate": {"formula": "La2Hf2O7", "space_group": "Fd-3m", "lattice_lengths_A": [10.736, 10.736, 10.736], "face": "(110)", "cells_in_the_ending": 1, "outer_planes_before_relaxing": "O₂, LaHf at 0.3 Å, O₂ at 0.7 Å, La₂Hf₂O₆ at 2.2 Å (the cut goes through a plane of O₄, and leaves it partly filled, with O₂)", "on_the_relaxed_bare_face": "each element's outermost atom lies at a depth of 0.0 Å for O, 0.2 Å for La and 0.3 Å for Hf", "hse06_gap_eV": 5.9, "r2scan_rvv10_gap_without_spin_orbit_coupling_eV": 4.76, "spin_orbit_coupling_included": true, "bare_ionisation_energy_eV": 6.66, "bare_electron_affinity_eV": 0.76}, "film": {"formula": "LiB3O5", "space_group": "Pna2_1", "lattice_lengths_A": [8.302, 7.328, 5.168], "face": "(100)", "cells_in_the_ending": 1, "outer_planes_before_relaxing": "O, B at 0.4 Å, BO at 0.7 Å, LiO₂ at 1.2 Å (the cut goes through a plane of O₂, and leaves it partly filled, with O)", "on_the_relaxed_bare_face": "each element's outermost atom lies at a depth of 0.0 Å for O, 0.4 Å for B and 1.1 Å for Li", "note": "The lattice lengths are the unstrained crystal's, and the bare levels the strained film's.", "hse06_gap_eV": 8.42, "r2scan_rvv10_gap_without_spin_orbit_coupling_eV": 7.15, "spin_orbit_coupling_included": false, "bare_ionisation_energy_eV": 8.82, "bare_electron_affinity_eV": 0.4}, "fit": "2 cells of LiB₃O₅(100) on 1 of La₂Hf₂O₇(110), with [010] along [1-10], in 81.5 Å² and 290 atoms; the film is strained by +3.9% and +3.6% in the plane and −3.3% along its normal", "values": {"valence_offset_eV": -1.43, "conduction_offset_eV": 1.09, "work_of_separation_J_per_m2": 0.88, "shortest_distance_across_A": 1.41, "interface_dipole_eV": 0.72, "alignment": "straddling (type I), with the lower conduction edge in La₂Hf₂O₇ and the higher valence edge in La₂Hf₂O₇"}, "standard_errors": {}, "definitions": {"valence_offset_eV": "The film's valence edge less the substrate's.", "conduction_offset_eV": "The film's conduction edge less the substrate's.", "work_of_separation_J_per_m2": "The energy to part the interface into two relaxed slabs, with the film still strained.", "shortest_distance_across_A": "The shortest distance between an atom of the substrate and one of the film.", "interface_dipole_eV": "How far joining raises the film's levels against the substrate's, from where a common vacuum level puts them."}, "search": ["the learned potential PET-MAD, with D3's dispersion, relaxed 32 placings of 2 pairs of endings, and has a work of separation of 0.94 J/m² for this one", "La₂Hf₂O₇ ends, before relaxing and in one cell of its face, in O₂, LaHf at 0.3 Å, O₂ at 0.7 Å, La₂Hf₂O₆ at 2.2 Å (the cut goes through a plane of O₄, and leaves it partly filled, with O₂)", "LiB₃O₅ ends, before relaxing and in one cell of its face, in O, B at 0.4 Å, BO at 0.7 Å, LiO₂ at 1.2 Å (the cut goes through a plane of O₂, and leaves it partly filled, with O)"], "other_endings": ["in the same DFT with LiB₃O₅ ending in LiO, B at 1.1 Å, O₂ at 1.6 Å, BO at 2.3 Å (the cut goes through a plane of LiO₂, and leaves it partly filled, with LiO), which ranks 0.26 J/m² behind: valence offset −2.16 eV, conduction offset +0.35 eV, dipole +0.52 eV and work of separation 0.78 J/m², with a bare ionisation energy of 9.35 eV for LiB₃O₅ and B–O nearest across (its joined cell's furthest atom, of Li, moved 1.40 Å; less sure, for a rearranged joined cell)"], "bonding": "shortest distance across 1.41 Å (B–O, the film's atom first); contacts within 1.17 times their covalent radii and 0.7 Å of both atoms' shortest: B–O 1.2 per nm² at 1.41 Å, Li–O 1.2 per nm² at 1.89 Å, O–La 3.7 per nm² at 2.64–2.83 Å, B–La 2.5 per nm² at 3.07–3.17 Å", "structure": {"cell_A": [[7.592, 0.0, 0.0], [0.0, 10.736, 0.0], [0.0, 0.0, 53.76]], "symbols": "O O La Hf O O La La Hf Hf O O O O O O O O O O La La Hf Hf O O O O La La Hf Hf O O O O O O O O O O La La Hf Hf O O O O La La Hf Hf O O O O O O O O O O La La Hf Hf O O O O La La Hf Hf O O O O O O O O O O La La Hf Hf O O O O La La Hf Hf O O O O O O O O La Hf O O O B B O O O Li O B B O Li O O O B B O O B B O O O Li O B B O Li O O O B B O O B B O O O Li O B B O Li O O O B B O O B B O O O Li O B B O Li O O O B B O O B B O O O Li O B B O Li O O O B B O O B B O O O Li O B B O Li O O O B B O O B B O O O Li O B B O Li O O O B B O O B B O O O Li O B B O Li O O O B B O O B B O O O Li O B B O Li O O O B B O O B B O O O Li O B B O Li O O O B B O", "substrate_atoms": 110, "positions_from_the_learned_potential_A": [[5.9, 8.11, 6.81], [1.69, 8.11, 6.8], [3.79, 9.57, 7.01], [7.59, 9.23, 7.15], [1.48, 0.01, 7.37], [6.12, 0.01, 7.36], [1.92, 6.7, 8.78], [5.67, 6.7, 8.78], [1.8, 1.2, 8.97], [5.79, 1.2, 8.97], [3.79, 8.3, 8.83], [0.0, 5.51, 8.91], [0.0, 2.12, 8.9], [3.8, 0.72, 8.64], [0.0, 8.55, 8.96], [3.8, 5.18, 8.89], [1.58, 10.7, 10.47], [2.26, 2.7, 10.33], [5.34, 2.7, 10.33], [6.01, 10.7, 10.47], [7.59, 4.04, 10.63], [3.8, 9.26, 10.87], [7.59, 9.32, 10.86], [3.79, 4.1, 10.66], [6.01, 8.07, 11.14], [5.35, 5.36, 11.16], [2.24, 5.36, 11.15], [1.58, 8.07, 11.14], [5.69, 1.34, 12.68], [1.9, 1.34, 12.68], [5.69, 6.71, 12.68], [1.9, 6.71, 12.68], [7.59, 2.68, 12.68], [3.8, 10.74, 12.68], [3.8, 7.57, 12.68], [0.0, 5.85, 12.68], [3.8, 3.16, 12.68], [0.0, 10.26, 12.68], [5.35, 5.37, 14.24], [6.03, 8.05, 14.24], [1.56, 8.05, 14.24], [2.24, 5.37, 14.24], [3.8, 9.39, 14.58], [0.0, 4.03, 14.58], [3.8, 4.03, 14.58], [0.0, 9.39, 14.58], [2.24, 2.68, 14.92], [1.56, 10.74, 14.92], [6.03, 10.74, 14.92], [5.35, 2.68, 14.92], [1.9, 6.71, 16.47], [5.69, 6.71, 16.47], [1.9, 1.34, 16.47], [5.69, 1.34, 16.47], [3.8, 8.05, 16.47], [0.0, 5.37, 16.47], [0.0, 2.2, 16.47], [3.8, 0.48, 16.47], [0.0, 8.53, 16.47], [3.8, 4.89, 16.47], [1.56, 0.0, 18.03], [2.24, 2.68, 18.03], [5.35, 2.68, 18.03], [6.03, 0.0, 18.03], [0.0, 4.03, 18.37], [3.8, 9.39, 18.37], [0.0, 9.39, 18.37], [3.8, 4.03, 18.37], [6.03, 8.05, 18.71], [5.35, 5.37, 18.71], [2.24, 5.37, 18.71], [1.56, 8.05, 18.71], [5.65, 1.42, 20.3], [1.92, 1.4, 20.24], [5.71, 6.68, 20.27], [1.89, 6.67, 20.26], [0.0, 2.73, 20.31], [3.78, 10.7, 20.3], [3.81, 7.55, 20.26], [7.59, 5.85, 20.24], [3.8, 3.18, 20.28], [7.56, 10.31, 20.25], [5.4, 5.38, 21.84], [6.0, 8.05, 21.83], [1.52, 8.16, 21.61], [2.27, 5.35, 21.76], [3.69, 9.15, 22.13], [0.06, 4.14, 22.33], [3.82, 4.13, 22.3], [7.56, 9.34, 22.06], [2.23, 2.77, 22.55], [1.59, 10.74, 22.45], [5.95, 10.71, 22.46], [5.35, 2.71, 22.54], [2.07, 6.41, 24.93], [5.69, 6.68, 24.16], [1.8, 1.3, 23.89], [5.76, 1.23, 23.93], [3.74, 8.21, 24.27], [0.09, 5.54, 24.14], [7.57, 2.17, 24.06], [3.78, 0.93, 24.36], [0.07, 8.58, 23.98], [3.86, 5.09, 24.1], [1.5, 0.09, 25.47], [6.08, 10.68, 25.47], [3.64, 9.8, 26.05], [0.07, 9.4, 25.71], [6.27, 7.98, 26.26], [1.65, 8.32, 26.43], [6.1, 3.81, 46.96], [5.08, 4.51, 46.42], [7.41, 4.11, 46.52], [0.81, 3.29, 46.37], [3.82, 3.91, 46.22], [5.25, 5.78, 45.91], [1.96, 4.73, 45.83], [0.02, 5.46, 46.07], [6.54, 6.09, 45.49], [3.98, 3.05, 45.15], [3.05, 7.44, 44.84], [0.98, 2.36, 44.76], [5.09, 3.2, 44.41], [6.76, 6.88, 44.42], [2.54, 5.38, 43.95], [3.45, 6.41, 43.98], [5.68, 7.5, 43.63], [4.62, 6.48, 43.27], [0.82, 3.78, 43.2], [1.95, 4.7, 42.78], [7.24, 3.77, 42.5], [6.31, 2.75, 42.45], [3.04, 3.89, 42.17], [1.48, 5.71, 41.85], [4.8, 4.94, 41.89], [6.86, 4.86, 41.71], [0.26, 5.76, 41.29], [2.74, 3.05, 41.14], [3.72, 7.5, 40.74], [5.79, 2.28, 40.53], [1.53, 3.05, 40.54], [7.55, 6.61, 40.26], [4.29, 5.41, 39.94], [3.36, 6.43, 39.92], [1.06, 7.4, 39.62], [2.19, 6.46, 39.22], [5.98, 3.77, 39.18], [4.86, 4.71, 38.77], [7.15, 3.75, 38.47], [0.49, 2.72, 38.45], [3.76, 3.93, 38.14], [5.33, 5.73, 37.85], [2.0, 4.96, 37.86], [7.52, 4.82, 37.65], [6.54, 5.73, 37.26], [4.05, 3.07, 37.11], [3.06, 7.55, 36.68], [1.0, 2.26, 36.5], [5.28, 3.02, 36.54], [6.84, 6.58, 36.22], [2.54, 5.43, 35.92], [3.46, 6.46, 35.9], [5.76, 7.39, 35.61], [4.64, 6.46, 35.2], [0.84, 3.77, 35.16], [1.96, 4.71, 34.76], [7.25, 3.78, 34.47], [6.33, 2.75, 34.45], [3.04, 3.89, 34.14], [1.48, 5.71, 33.83], [4.8, 4.94, 33.86], [6.86, 4.86, 33.68], [0.26, 5.76, 33.26], [2.74, 3.05, 33.11], [3.72, 7.5, 32.71], [5.79, 2.28, 32.5], [1.53, 3.05, 32.51], [7.54, 6.62, 32.25], [4.29, 5.42, 31.9], [3.33, 6.43, 31.91], [1.05, 7.39, 31.62], [2.15, 6.44, 31.23], [5.94, 3.84, 31.04], [4.91, 4.88, 30.7], [7.15, 3.8, 30.38], [0.44, 2.74, 30.43], [3.79, 4.27, 29.89], [5.47, 5.95, 29.91], [2.0, 5.2, 29.7], [7.55, 4.85, 29.54], [6.6, 5.84, 29.19], [4.01, 3.37, 28.93], [3.15, 7.36, 28.75], [1.07, 1.86, 28.8], [5.28, 3.1, 28.45], [6.83, 6.64, 28.12], [2.36, 5.72, 27.3], [3.4, 6.46, 27.68], [5.73, 7.4, 27.44], [4.61, 6.5, 27.03], [6.1, 9.18, 46.96], [5.08, 9.88, 46.42], [7.41, 9.48, 46.52], [0.81, 8.66, 46.37], [3.82, 9.28, 46.22], [5.25, 0.41, 45.91], [1.96, 10.1, 45.83], [0.02, 0.09, 46.07], [6.54, 0.72, 45.49], [3.98, 8.41, 45.15], [3.05, 2.07, 44.84], [0.98, 7.73, 44.76], [5.09, 8.57, 44.41], [6.76, 1.51, 44.42], [2.54, 0.01, 43.95], [3.45, 1.04, 43.98], [5.68, 2.13, 43.63], [4.62, 1.11, 43.27], [0.82, 9.15, 43.2], [1.95, 10.06, 42.78], [7.24, 9.14, 42.5], [6.31, 8.12, 42.45], [3.04, 9.26, 42.17], [1.48, 0.34, 41.85], [4.8, 10.31, 41.89], [6.86, 10.23, 41.71], [0.26, 0.39, 41.29], [2.74, 8.42, 41.14], [3.72, 2.13, 40.74], [5.79, 7.65, 40.53], [1.53, 8.42, 40.54], [7.55, 1.25, 40.26], [4.29, 0.04, 39.94], [3.36, 1.06, 39.92], [1.06, 2.03, 39.62], [2.19, 1.09, 39.22], [5.98, 9.14, 39.18], [4.86, 10.08, 38.77], [7.15, 9.11, 38.47], [0.49, 8.09, 38.45], [3.76, 9.29, 38.14], [5.33, 0.37, 37.85], [2.0, 10.33, 37.86], [7.52, 10.18, 37.65], [6.54, 0.36, 37.26], [4.05, 8.44, 37.11], [3.06, 2.18, 36.68], [1.0, 7.63, 36.5], [5.28, 8.39, 36.54], [6.84, 1.21, 36.22], [2.54, 0.07, 35.92], [3.46, 1.09, 35.9], [5.76, 2.03, 35.61], [4.64, 1.09, 35.2], [0.84, 9.14, 35.16], [1.96, 10.08, 34.76], [7.25, 9.14, 34.47], [6.33, 8.12, 34.45], [3.04, 9.26, 34.14], [1.48, 0.34, 33.83], [4.8, 10.31, 33.86], [6.86, 10.23, 33.68], [0.26, 0.39, 33.26], [2.74, 8.42, 33.11], [3.72, 2.13, 32.71], [5.79, 7.65, 32.5], [1.53, 8.42, 32.51], [7.55, 1.25, 32.23], [4.24, 0.01, 31.89], [3.33, 1.06, 31.89], [1.03, 2.05, 31.61], [2.16, 1.11, 31.17], [5.97, 9.11, 31.12], [4.82, 10.01, 30.74], [7.14, 9.05, 30.41], [0.5, 8.08, 30.44], [3.78, 9.18, 30.12], [5.31, 0.31, 29.82], [2.02, 10.14, 29.85], [7.48, 10.1, 29.52], [6.5, 0.26, 29.22], [4.09, 8.32, 29.1], [2.94, 2.59, 28.52], [1.14, 7.26, 27.96], [5.2, 8.48, 28.32], [6.74, 1.22, 28.22], [2.39, 0.32, 28.15], [3.23, 1.31, 28.04], [5.53, 1.85, 27.97], [4.49, 1.14, 27.41]], "relaxed_positions_A": [[5.9, 8.11, 6.81], [1.69, 8.11, 6.8], [3.79, 9.57, 7.01], [7.59, 9.23, 7.15], [1.48, 0.01, 7.37], [6.12, 0.01, 7.36], [1.92, 6.7, 8.78], [5.67, 6.7, 8.78], [1.8, 1.2, 8.97], [5.79, 1.2, 8.97], [3.79, 8.3, 8.83], [0.0, 5.51, 8.91], [0.0, 2.12, 8.9], [3.8, 0.72, 8.64], [0.0, 8.55, 8.96], [3.8, 5.18, 8.89], [1.58, 10.7, 10.47], [2.26, 2.7, 10.33], [5.34, 2.7, 10.33], [6.01, 10.7, 10.47], [7.59, 4.04, 10.63], [3.8, 9.26, 10.87], [7.59, 9.32, 10.86], [3.79, 4.1, 10.66], [6.01, 8.07, 11.14], [5.35, 5.36, 11.16], [2.24, 5.36, 11.15], [1.58, 8.07, 11.14], [5.69, 1.34, 12.68], [1.9, 1.34, 12.68], [5.69, 6.71, 12.68], [1.9, 6.71, 12.68], [7.59, 2.68, 12.68], [3.8, 10.74, 12.68], [3.8, 7.57, 12.68], [0.0, 5.85, 12.68], [3.8, 3.16, 12.68], [0.0, 10.26, 12.68], [5.35, 5.37, 14.24], [6.03, 8.05, 14.24], [1.56, 8.05, 14.24], [2.24, 5.37, 14.24], [3.8, 9.39, 14.58], [0.0, 4.03, 14.58], [3.8, 4.03, 14.58], [0.0, 9.39, 14.58], [2.24, 2.68, 14.92], [1.56, 10.74, 14.92], [6.03, 10.74, 14.92], [5.35, 2.68, 14.92], [1.9, 6.71, 16.47], [5.69, 6.71, 16.47], [1.9, 1.34, 16.47], [5.69, 1.34, 16.47], [3.8, 8.05, 16.47], [0.0, 5.37, 16.47], [0.0, 2.2, 16.47], [3.8, 0.48, 16.47], [0.0, 8.53, 16.47], [3.8, 4.89, 16.47], [1.56, 0.0, 18.03], [2.24, 2.68, 18.03], [5.35, 2.68, 18.03], [6.03, 0.0, 18.03], [0.0, 4.03, 18.37], [3.8, 9.39, 18.37], [0.0, 9.39, 18.37], [3.8, 4.03, 18.37], [6.03, 8.05, 18.71], [5.35, 5.37, 18.71], [2.24, 5.37, 18.71], [1.56, 8.05, 18.71], [5.66, 1.41, 20.28], [1.92, 1.4, 20.23], [5.71, 6.68, 20.26], [1.89, 6.67, 20.26], [0.01, 2.73, 20.32], [3.78, 10.71, 20.31], [3.81, 7.55, 20.27], [7.59, 5.85, 20.25], [3.8, 3.19, 20.29], [7.56, 10.31, 20.26], [5.4, 5.38, 21.85], [6.01, 8.04, 21.85], [1.53, 8.15, 21.64], [2.27, 5.36, 21.79], [3.7, 9.17, 22.11], [0.06, 4.12, 22.33], [3.82, 4.13, 22.29], [7.57, 9.33, 22.06], [2.24, 2.77, 22.56], [1.58, 10.73, 22.46], [5.96, 10.7, 22.47], [5.35, 2.71, 22.56], [2.06, 6.44, 24.83], [5.7, 6.7, 24.13], [1.81, 1.3, 23.89], [5.76, 1.24, 23.92], [3.74, 8.22, 24.26], [0.08, 5.54, 24.14], [7.58, 2.16, 24.06], [3.78, 0.9, 24.34], [0.08, 8.58, 24.0], [3.86, 5.1, 24.11], [1.51, 0.09, 25.49], [6.08, 10.69, 25.48], [3.65, 9.79, 26.02], [0.08, 9.41, 25.72], [6.24, 8.01, 26.28], [1.65, 8.3, 26.43], [6.09, 3.81, 46.96], [5.06, 4.52, 46.42], [7.4, 4.12, 46.53], [0.8, 3.3, 46.37], [3.8, 3.92, 46.22], [5.24, 5.79, 45.92], [1.95, 4.74, 45.83], [0.01, 5.46, 46.08], [6.53, 6.09, 45.5], [3.97, 3.05, 45.16], [3.04, 7.45, 44.85], [0.97, 2.37, 44.77], [5.08, 3.21, 44.42], [6.75, 6.89, 44.43], [2.52, 5.39, 43.96], [3.43, 6.42, 43.98], [5.67, 7.51, 43.64], [4.61, 6.49, 43.28], [0.81, 3.79, 43.2], [1.94, 4.7, 42.79], [7.23, 3.78, 42.5], [6.29, 2.76, 42.46], [3.03, 3.9, 42.18], [1.46, 5.71, 41.86], [4.78, 4.95, 41.9], [6.85, 4.87, 41.72], [0.24, 5.77, 41.29], [2.73, 3.06, 41.14], [3.71, 7.5, 40.75], [5.78, 2.29, 40.54], [1.52, 3.06, 40.54], [7.54, 6.62, 40.26], [4.28, 5.41, 39.95], [3.34, 6.43, 39.93], [1.05, 7.4, 39.63], [2.17, 6.46, 39.22], [5.97, 3.78, 39.19], [4.84, 4.72, 38.77], [7.14, 3.75, 38.47], [0.48, 2.73, 38.46], [3.74, 3.93, 38.14], [5.32, 5.74, 37.86], [1.99, 4.97, 37.87], [7.5, 4.82, 37.66], [6.52, 5.74, 37.26], [4.04, 3.08, 37.11], [3.05, 7.55, 36.69], [0.99, 2.27, 36.51], [5.26, 3.03, 36.55], [6.82, 6.59, 36.23], [2.52, 5.44, 35.92], [3.44, 6.47, 35.9], [5.74, 7.4, 35.62], [4.62, 6.46, 35.21], [0.83, 3.78, 35.17], [1.95, 4.72, 34.76], [7.24, 3.78, 34.48], [6.31, 2.76, 34.46], [3.03, 3.9, 34.15], [1.46, 5.71, 33.83], [4.78, 4.95, 33.87], [6.85, 4.87, 33.69], [0.24, 5.77, 33.26], [2.73, 3.06, 33.11], [3.71, 7.5, 32.72], [5.78, 2.29, 32.51], [1.52, 3.06, 32.51], [7.53, 6.63, 32.26], [4.27, 5.43, 31.92], [3.32, 6.43, 31.91], [1.04, 7.39, 31.61], [2.14, 6.44, 31.23], [5.93, 3.83, 31.06], [4.89, 4.87, 30.71], [7.13, 3.79, 30.38], [0.43, 2.73, 30.44], [3.78, 4.26, 29.92], [5.45, 5.94, 29.93], [2.0, 5.22, 29.59], [7.52, 4.84, 29.54], [6.58, 5.83, 29.19], [3.99, 3.38, 28.94], [3.14, 7.39, 28.78], [1.03, 1.87, 28.75], [5.27, 3.11, 28.46], [6.81, 6.64, 28.13], [2.34, 5.7, 27.4], [3.38, 6.48, 27.71], [5.71, 7.42, 27.45], [4.59, 6.53, 27.06], [6.09, 9.18, 46.96], [5.06, 9.89, 46.42], [7.4, 9.48, 46.53], [0.8, 8.67, 46.37], [3.8, 9.29, 46.22], [5.24, 0.42, 45.92], [1.95, 10.11, 45.83], [0.01, 0.1, 46.08], [6.53, 0.73, 45.5], [3.97, 8.42, 45.16], [3.04, 2.08, 44.85], [0.97, 7.74, 44.77], [5.08, 8.58, 44.42], [6.75, 1.52, 44.43], [2.52, 0.02, 43.96], [3.43, 1.05, 43.98], [5.67, 2.14, 43.64], [4.61, 1.12, 43.28], [0.81, 9.16, 43.2], [1.94, 10.07, 42.79], [7.23, 9.15, 42.5], [6.29, 8.13, 42.46], [3.03, 9.27, 42.18], [1.46, 0.35, 41.86], [4.78, 10.32, 41.9], [6.85, 10.24, 41.72], [0.24, 0.4, 41.29], [2.73, 8.42, 41.14], [3.71, 2.14, 40.75], [5.78, 7.65, 40.54], [1.52, 8.43, 40.54], [7.54, 1.25, 40.26], [4.28, 0.04, 39.95], [3.34, 1.07, 39.93], [1.05, 2.03, 39.63], [2.17, 1.09, 39.22], [5.97, 9.15, 39.19], [4.84, 10.09, 38.77], [7.14, 9.12, 38.47], [0.48, 8.1, 38.46], [3.74, 9.3, 38.14], [5.32, 0.37, 37.86], [1.99, 10.34, 37.87], [7.5, 10.19, 37.66], [6.52, 0.37, 37.26], [4.04, 8.45, 37.11], [3.05, 2.18, 36.69], [0.99, 7.64, 36.51], [5.26, 8.4, 36.55], [6.82, 1.22, 36.23], [2.52, 0.07, 35.92], [3.44, 1.1, 35.9], [5.74, 2.03, 35.62], [4.62, 1.1, 35.21], [0.83, 9.15, 35.17], [1.95, 10.08, 34.76], [7.24, 9.15, 34.48], [6.31, 8.12, 34.46], [3.03, 9.27, 34.15], [1.46, 0.35, 33.83], [4.78, 10.32, 33.87], [6.85, 10.24, 33.69], [0.24, 0.4, 33.26], [2.73, 8.42, 33.11], [3.71, 2.14, 32.72], [5.78, 7.65, 32.51], [1.52, 8.43, 32.51], [7.53, 1.26, 32.25], [4.23, 0.02, 31.92], [3.32, 1.06, 31.9], [1.03, 2.05, 31.61], [2.15, 1.1, 31.18], [5.96, 9.12, 31.15], [4.82, 10.03, 30.76], [7.12, 9.05, 30.41], [0.48, 8.08, 30.45], [3.77, 9.21, 30.14], [5.3, 0.34, 29.86], [2.0, 10.14, 29.83], [7.46, 10.1, 29.53], [6.48, 0.27, 29.23], [4.08, 8.34, 29.12], [2.92, 2.61, 28.51], [1.11, 7.22, 27.89], [5.21, 8.5, 28.37], [6.72, 1.22, 28.23], [2.34, 0.34, 28.18], [3.2, 1.32, 28.04], [5.5, 1.85, 27.98], [4.46, 1.14, 27.43]], "largest_force_eV_per_A": 0.129}, "notes_on_the_results": {"warnings": ["La₂Hf₂O₇'s bare levels, and so the dipole, are those of its partly filled plane, and may be far from a real surface's. So may the line-up, where the crystals hardly bond.", "LiB₃O₅'s bare levels, and so the dipole, are those of its partly filled plane, and may be far from a real surface's. So may the line-up, where the crystals hardly bond."]}, "run_times": ["structure search with the learned potential PET-MAD and D3 (290 atoms): 1,553 s on 16 vCPUs (Intel Xeon).", "r²SCAN+rVV10 potentials and edges of a bulk crystal in our DFT code, 2 runs (22 to 36 atoms): 8 to 9 s each on 16 vCPUs (AMD EPYC).", "HSE06 band edges of a bulk crystal in our DFT code, 2 runs (22 to 36 atoms): 11 to 20 s each on 60 vCPUs (AMD EPYC).", "r²SCAN+rVV10 relaxation of a slab in our DFT code, 5 runs (110 to 290 atoms): 102 to 2,003 s each on 16 vCPUs (Intel Xeon).", "r²SCAN+rVV10 single point of a slab in our DFT code, 5 runs (110 to 290 atoms): 106 to 554 s each on 16 vCPUs (Intel Xeon)."]}